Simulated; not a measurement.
{"material": "P-4m2 InGaSb₂(100) [zincblende (110)] on P6₃mc BeO(10-10)", "family": "junctions of semiconductors and insulators", "design": {"substrate": "BeO", "film": "InGaSb2", "fit": 1}, "method": "One abrupt interface between two stoichiometric slabs in vacuum, at 0 K, with the film strained to the substrate. Indices are on the axes of each space group's standard setting. Each crystal was relaxed beforehand in r²SCAN+rVV10 in VASP. The learned potential PET-MAD ranked its faces and endings, and with D3 chose the arrangement, and but for magnetic metals and some other magnets set the film's thinning and inner displacements and each slab's far face, which DFT holds as they are. r²SCAN+rVV10 in our DFT code (PAW, 480 eV, dipole correction) relaxed up to 6 Å on each side of the interface, and the same atoms of each slab alone, for up to three pairs of endings. The values are those of the pair with the highest work of separation less the cost of its two cuts, which is the potential's less what the bare slabs gain in DFT. Band edges are those of the unstrained bulk crystals in HSE06, plus any spin–orbit shift from r²SCAN in VASP, lined up by the atoms' potentials in each slab's middle, and followed to the interface along any field there.", "check_against_measurements": {"summary": "The valence offsets were compared with published measurements on 103 pairs, whatever face was measured, and the conduction offsets on 40, many of them derived from measured gaps. They were 0.91 and 0.93 eV off (root mean square). Half of the valence offsets were within 0.38 eV, but 19 missed by over 1 eV, and the worst by 3.9 eV. Sorted afterwards, those with a face that is said to be made neutral by a partly filled plane, or with a warning of a field, did no better than predicting no change, and those with a gap of over 6 eV were about 1.2 eV off. The work and the dipole are unchecked. About a fifth of the library was added after this comparison: most of its magnets, ordered alloys and semimetals, every crystal of over 24 atoms, and those with Pr, Nd or a noble gas.", "properties": {"valence offset": {"bar": "missed, with a mean error in a change of 0.92 eV, against a bar of 0.35 and 1.76 for predicting no change", "least_change_taken_as_resolved": "0.95 eV"}, "conduction offset": {"bar": "missed, with a mean error in a change of 0.70 eV, against a bar of 0.35 and 1.42 for predicting no change", "least_change_taken_as_resolved": "0.95 eV"}}}, "warnings": ["Under this face, InGaSb₂'s ordered cell has planes with unlike shares of In and Ga, where a random alloy's are alike. So its bare levels and the values belong to this ordering and ending, and needn't be the alloy's.", "InGaSb₂ is a small ordered cell, which stands for a crystal whose mixed atoms are usually disordered. Its gap and band edges may differ from a random one's by a few tenths of an eV.", "Nothing tests how far the two crystals would react in time, or whether this interface could be grown. Other faces, endings or oxygen contents can give very different values."], "caution": "Some of these results are doubtful; see the notes after them.", "substrate": {"formula": "BeO", "space_group": "P6_3mc", "lattice_lengths_A": [2.689, 2.689, 4.366], "face": "(10-10)", "cells_in_the_ending": 1, "outer_planes_before_relaxing": "BeO, BeO at 0.8 Å, BeO at 2.3 Å", "on_the_relaxed_bare_face": "each element's outermost atom lies at a depth of 0.0 Å for O and 0.2 Å for Be", "hse06_gap_eV": 9.59, "r2scan_rvv10_gap_without_spin_orbit_coupling_eV": 8.51, "spin_orbit_coupling_included": false, "bare_ionisation_energy_eV": 8.47, "bare_electron_affinity_eV": -1.12}, "film": {"formula": "InGaSb2", "space_group": "P-4m2", "lattice_lengths_A": [4.445, 4.445, 6.388], "face": "(100)", "cells_in_the_ending": 1, "outer_planes_before_relaxing": "InSb, GaSb at 2.2 Å", "on_the_relaxed_bare_face": "each element's outermost atom lies at a depth of 0.0 Å for Sb, 0.8 Å for In and 2.4 Å for Ga", "note": "The lattice lengths are the unstrained crystal's, and the bare levels the strained film's.", "hse06_gap_eV": 0.11, "r2scan_rvv10_gap_without_spin_orbit_coupling_eV": 0.06, "spin_orbit_coupling_included": true, "bare_ionisation_energy_eV": 4.38, "bare_electron_affinity_eV": 4.27}, "fit": "3 cells of InGaSb₂(100) on 7 of BeO(10-10), with [010] along [0001], in 82.2 Å² and 256 atoms; the film is strained by −1.8% and −1.8% in the plane and +1.3% along its normal", "values": {"valence_offset_eV": 4.35, "conduction_offset_eV": -5.14, "work_of_separation_J_per_m2": 0.5, "shortest_distance_across_A": 2.42, "interface_dipole_eV": 0.25, "alignment": "straddling (type I), with the lower conduction edge in InGaSb₂ and the higher valence edge in InGaSb₂"}, "standard_errors": {}, "definitions": {"valence_offset_eV": "The film's valence edge less the substrate's.", "conduction_offset_eV": "The film's conduction edge less the substrate's.", "work_of_separation_J_per_m2": "The energy to part the interface into two relaxed slabs, with the film still strained.", "shortest_distance_across_A": "The shortest distance between an atom of the substrate and one of the film.", "interface_dipole_eV": "How far joining raises the film's levels against the substrate's, from where a common vacuum level puts them."}, "search": ["the learned potential PET-MAD, with D3's dispersion, relaxed 32 placings of 2 pairs of endings, and has a work of separation of 0.56 J/m² for this one", "BeO ends, before relaxing and in one cell of its face, in BeO, BeO at 0.8 Å, BeO at 2.3 Å", "InGaSb₂ ends, before relaxing and in one cell of its face, in InSb, GaSb at 2.2 Å", "InGaSb₂'s indices are on its ordered cell's axes, and its (100) is the (110) face of its parent zincblende"], "other_endings": ["in the same DFT with InGaSb₂ ending in GaSb, InSb at 2.2 Å, which ranks 0.15 J/m² behind: valence offset +4.14 eV, conduction offset −5.34 eV, dipole +0.21 eV and work of separation 0.34 J/m², with a bare ionisation energy of 4.54 eV for InGaSb₂ and Ga–O nearest across (its joined cell's furthest atom, of Ga, moved 0.70 Å)"], "bonding": "shortest distance across 2.42 Å (In–O, the film's atom first); contacts within 1.17 times their covalent radii and 0.7 Å of both atoms' shortest: In–O 1.2 per nm² at 2.42 Å, Sb–Be 2.4 per nm² at 2.59–2.61 Å", "structure": {"cell_A": [[0.0, 4.366, 0.0], [-18.821, 0.0, 0.0], [0.0, 0.0, 51.2]], "symbols": "Be O Be O Be O Be O Be O Be O Be O Be O Be O Be O Be O Be O Be O Be O Be O Be O Be O Be O Be O Be O Be O Be O Be O Be O Be O Be O Be O Be O Be O Be O Be O Be O Be O Be O Be O Be O Be O Be O Be O Be O Be O Be O Be O Be O Be O Be O Be O Be O Be O Be O Be O Be O Be O Be O Be O Be O Be O Be O Be O Be O Be O Be O Be O Be O Be O Be O Be O Be O Be O Be O Be O Be O Be O Be O Be O Be O Be O Be O Be O Be O Be O Be O Be O Be O Be O Be O Be O Be O Be O Be O Be O Be O Be O Be O Be O Be O Be O Be O Ga Sb In Sb Ga Sb In Sb Ga Sb In Sb Ga Sb In Sb Ga Sb In Sb Ga Sb In Sb Ga Sb In Sb Ga Sb In Sb Ga Sb In Sb Ga Sb In Sb Ga Sb In Sb Ga Sb In Sb Ga Sb In Sb Ga Sb In Sb Ga Sb In Sb", "substrate_atoms": 196, "positions_from_the_learned_potential_A": [[-13.44, 4.23, 7.05], [-13.44, 2.74, 6.83], [-14.79, 2.2, 7.46], [-14.79, 0.54, 7.53], [-14.79, 4.35, 9.15], [-14.79, 2.72, 9.12], [-13.44, 2.19, 9.87], [-13.44, 0.54, 9.88], [-13.44, 4.37, 11.43], [-13.44, 2.72, 11.43], [-14.79, 2.18, 12.21], [-14.79, 0.53, 12.21], [-14.79, 4.37, 13.76], [-14.79, 2.72, 13.76], [-13.44, 2.18, 14.54], [-13.44, 0.53, 14.54], [-13.44, 4.37, 16.09], [-13.44, 2.72, 16.09], [-14.79, 2.18, 16.86], [-14.79, 0.53, 16.86], [-14.79, 0.0, 18.41], [-14.78, 2.72, 18.43], [-16.14, 2.17, 19.14], [-16.12, 0.54, 19.18], [-13.44, 0.01, 20.84], [-13.46, 2.72, 20.79], [-14.8, 2.07, 21.23], [-14.84, 0.57, 21.6], [-10.76, 4.23, 7.05], [-10.76, 2.74, 6.83], [-12.1, 2.2, 7.46], [-12.1, 0.54, 7.53], [-12.1, 4.35, 9.15], [-12.1, 2.72, 9.12], [-10.76, 2.19, 9.87], [-10.75, 0.54, 9.88], [-10.75, 4.37, 11.43], [-10.75, 2.72, 11.43], [-12.1, 2.18, 12.21], [-12.1, 0.53, 12.21], [-12.1, 4.37, 13.76], [-12.1, 2.72, 13.76], [-10.75, 2.18, 14.54], [-10.75, 0.53, 14.54], [-10.75, 4.37, 16.09], [-10.75, 2.72, 16.09], [-12.1, 2.18, 16.86], [-12.1, 0.53, 16.86], [-12.11, 0.01, 18.42], [-12.1, 2.72, 18.43], [-13.44, 2.17, 19.16], [-13.47, 0.54, 19.21], [-10.79, 0.01, 20.77], [-10.74, 2.73, 20.75], [-12.1, 2.1, 21.45], [-12.1, 0.56, 21.43], [-8.07, 4.23, 7.05], [-8.07, 2.74, 6.83], [-9.41, 2.2, 7.46], [-9.41, 0.54, 7.53], [-9.41, 4.35, 9.15], [-9.41, 2.72, 9.12], [-8.07, 2.19, 9.87], [-8.07, 0.54, 9.88], [-8.07, 4.37, 11.43], [-8.07, 2.72, 11.43], [-9.41, 2.18, 12.21], [-9.41, 0.53, 12.21], [-9.41, 4.37, 13.76], [-9.41, 2.72, 13.76], [-8.07, 2.18, 14.54], [-8.07, 0.53, 14.54], [-8.07, 4.37, 16.09], [-8.07, 2.72, 16.09], [-9.41, 2.18, 16.86], [-9.41, 0.53, 16.86], [-9.41, 0.0, 18.41], [-9.4, 2.72, 18.43], [-10.76, 2.17, 19.15], [-10.74, 0.54, 19.19], [-8.03, 0.01, 20.82], [-8.05, 2.73, 20.81], [-9.4, 2.08, 21.23], [-9.41, 0.57, 21.57], [-5.38, 4.23, 7.05], [-5.38, 2.74, 6.83], [-6.72, 2.2, 7.46], [-6.72, 0.54, 7.53], [-6.72, 4.35, 9.15], [-6.72, 2.72, 9.12], [-5.38, 2.19, 9.87], [-5.38, 0.54, 9.88], [-5.38, 4.37, 11.43], [-5.38, 2.72, 11.43], [-6.72, 2.18, 12.21], [-6.72, 0.53, 12.21], [-6.72, 4.37, 13.76], [-6.72, 2.72, 13.76], [-5.38, 2.18, 14.54], [-5.38, 0.53, 14.54], [-5.38, 4.37, 16.09], [-5.38, 2.72, 16.09], [-6.72, 2.18, 16.86], [-6.72, 0.53, 16.86], [-6.72, 0.01, 18.42], [-6.73, 2.72, 18.42], [-8.05, 2.17, 19.16], [-8.08, 0.54, 19.21], [-5.39, 0.01, 20.77], [-5.36, 2.73, 20.72], [-6.68, 2.09, 21.43], [-6.7, 0.57, 21.45], [-2.69, 4.23, 7.05], [-2.69, 2.74, 6.83], [-4.03, 2.2, 7.46], [-4.04, 0.54, 7.53], [-4.03, 4.35, 9.15], [-4.03, 2.72, 9.12], [-2.69, 2.19, 9.87], [-2.69, 0.54, 9.88], [-2.69, 4.37, 11.43], [-2.69, 2.72, 11.43], [-4.03, 2.18, 12.21], [-4.03, 0.53, 12.21], [-4.03, 4.37, 13.76], [-4.03, 2.72, 13.76], [-2.69, 2.18, 14.54], [-2.69, 0.53, 14.54], [-2.69, 4.37, 16.09], [-2.69, 2.72, 16.09], [-4.03, 2.18, 16.86], [-4.03, 0.53, 16.86], [-4.03, 0.01, 18.4], [-4.03, 2.72, 18.42], [-5.38, 2.17, 19.14], [-5.37, 0.54, 19.18], [-2.65, 0.02, 20.77], [-2.69, 2.73, 20.77], [-4.03, 2.09, 21.24], [-4.0, 0.57, 21.5], [-0.0, 4.23, 7.05], [-0.0, 2.74, 6.83], [-1.35, 2.2, 7.46], [-1.35, 0.54, 7.53], [-1.34, 4.35, 9.15], [-1.35, 2.72, 9.12], [-0.0, 2.19, 9.87], [-0.0, 0.54, 9.88], [-0.0, 4.37, 11.43], [-0.0, 2.72, 11.43], [-1.34, 2.18, 12.21], [-1.34, 0.53, 12.21], [-1.34, 4.37, 13.76], [-1.34, 2.72, 13.76], [-0.0, 2.18, 14.54], [-0.0, 0.53, 14.54], [-0.0, 4.37, 16.09], [-0.0, 2.72, 16.09], [-1.34, 2.18, 16.86], [-1.34, 0.53, 16.86], [-1.34, 0.01, 18.4], [-1.35, 2.72, 18.42], [-2.68, 2.17, 19.12], [-2.69, 0.54, 19.18], [-0.0, 0.02, 20.79], [-0.02, 2.73, 20.72], [-1.33, 2.06, 21.23], [-1.35, 0.57, 21.47], [-16.13, 4.23, 7.05], [-16.13, 2.74, 6.83], [-17.48, 2.2, 7.46], [-17.48, 0.54, 7.53], [-17.48, 4.35, 9.15], [-17.48, 2.72, 9.12], [-16.13, 2.19, 9.87], [-16.13, 0.54, 9.88], [-16.13, 4.37, 11.43], [-16.13, 2.72, 11.43], [-17.48, 2.18, 12.21], [-17.48, 0.53, 12.21], [-17.48, 4.37, 13.76], [-17.48, 2.72, 13.76], [-16.13, 2.18, 14.54], [-16.13, 0.53, 14.54], [-16.13, 4.37, 16.09], [-16.13, 2.72, 16.09], [-17.48, 2.18, 16.86], [-17.48, 0.53, 16.86], [-17.48, 0.01, 18.41], [-17.47, 2.72, 18.41], [-18.81, 2.17, 19.14], [-0.01, 0.54, 19.16], [-16.18, 0.01, 20.74], [-16.14, 2.73, 20.75], [-17.52, 2.1, 21.41], [-17.48, 0.56, 21.39], [-13.25, 2.62, 43.49], [-14.45, 0.43, 44.37], [-15.85, 0.44, 41.9], [-11.33, 2.62, 41.72], [-12.81, 2.62, 39.53], [-14.29, 0.44, 39.53], [-15.94, 0.44, 37.28], [-11.38, 2.62, 37.28], [-12.81, 2.62, 35.03], [-14.29, 0.44, 35.03], [-15.94, 0.44, 32.78], [-11.38, 2.62, 32.78], [-12.81, 2.62, 30.53], [-14.29, 0.44, 30.53], [-15.92, 0.44, 28.21], [-11.32, 2.63, 28.38], [-12.68, 2.61, 26.15], [-14.15, 0.43, 26.05], [-15.79, 0.48, 23.76], [-11.47, 2.66, 23.88], [-6.98, 2.62, 43.49], [-8.17, 0.43, 44.37], [-9.58, 0.44, 41.9], [-5.05, 2.62, 41.72], [-6.53, 2.62, 39.53], [-8.02, 0.44, 39.53], [-9.66, 0.44, 37.28], [-5.1, 2.62, 37.28], [-6.53, 2.62, 35.03], [-8.02, 0.44, 35.03], [-9.66, 0.44, 32.78], [-5.1, 2.62, 32.78], [-6.53, 2.62, 30.53], [-8.02, 0.44, 30.53], [-9.63, 0.44, 28.25], [-5.02, 2.62, 28.36], [-6.53, 2.61, 26.21], [-8.01, 0.43, 26.02], [-9.84, 0.47, 23.85], [-5.52, 2.63, 23.87], [-0.71, 2.62, 43.49], [-1.9, 0.43, 44.37], [-3.31, 0.44, 41.9], [-17.6, 2.62, 41.72], [-0.26, 2.62, 39.53], [-1.74, 0.44, 39.53], [-3.39, 0.44, 37.28], [-17.65, 2.62, 37.28], [-0.26, 2.62, 35.03], [-1.74, 0.44, 35.03], [-3.39, 0.44, 32.78], [-17.65, 2.62, 32.78], [-0.26, 2.62, 30.53], [-1.74, 0.44, 30.53], [-3.27, 0.44, 28.14], [-17.67, 2.62, 28.27], [-0.19, 2.61, 25.94], [-1.74, 0.43, 25.76], [-3.89, 0.44, 23.84], [-17.43, 2.67, 23.89]], "relaxed_positions_A": [[-13.44, 4.23, 7.05], [-13.44, 2.74, 6.83], [-14.79, 2.2, 7.46], [-14.79, 0.54, 7.53], [-14.79, 4.35, 9.15], [-14.79, 2.72, 9.12], [-13.44, 2.19, 9.87], [-13.44, 0.54, 9.88], [-13.44, 4.37, 11.43], [-13.44, 2.72, 11.43], [-14.79, 2.18, 12.21], [-14.79, 0.53, 12.21], [-14.79, 4.37, 13.76], [-14.79, 2.72, 13.76], [-13.44, 2.18, 14.54], [-13.44, 0.53, 14.54], [-13.44, 4.37, 16.09], [-13.44, 2.72, 16.09], [-14.79, 2.18, 16.86], [-14.79, 0.53, 16.86], [-14.79, 0.0, 18.42], [-14.79, 2.71, 18.43], [-16.14, 2.17, 19.16], [-16.12, 0.53, 19.18], [-13.45, -0.0, 20.86], [-13.47, 2.71, 20.8], [-14.81, 2.06, 21.28], [-14.83, 0.56, 21.58], [-10.76, 4.23, 7.05], [-10.76, 2.74, 6.83], [-12.1, 2.2, 7.46], [-12.1, 0.54, 7.53], [-12.1, 4.35, 9.15], [-12.1, 2.72, 9.12], [-10.76, 2.19, 9.87], [-10.75, 0.54, 9.88], [-10.75, 4.37, 11.43], [-10.75, 2.72, 11.43], [-12.1, 2.18, 12.21], [-12.1, 0.53, 12.21], [-12.1, 4.37, 13.76], [-12.1, 2.72, 13.76], [-10.75, 2.18, 14.54], [-10.75, 0.53, 14.54], [-10.75, 4.37, 16.09], [-10.75, 2.72, 16.09], [-12.1, 2.18, 16.86], [-12.1, 0.53, 16.86], [-12.11, 0.01, 18.44], [-12.1, 2.72, 18.43], [-13.44, 2.17, 19.18], [-13.46, 0.53, 19.2], [-10.79, 0.0, 20.81], [-10.75, 2.71, 20.76], [-12.11, 2.08, 21.45], [-12.11, 0.55, 21.43], [-8.07, 4.23, 7.05], [-8.07, 2.74, 6.83], [-9.41, 2.2, 7.46], [-9.41, 0.54, 7.53], [-9.41, 4.35, 9.15], [-9.41, 2.72, 9.12], [-8.07, 2.19, 9.87], [-8.07, 0.54, 9.88], [-8.07, 4.37, 11.43], [-8.07, 2.72, 11.43], [-9.41, 2.18, 12.21], [-9.41, 0.53, 12.21], [-9.41, 4.37, 13.76], [-9.41, 2.72, 13.76], [-8.07, 2.18, 14.54], [-8.07, 0.53, 14.54], [-8.07, 4.37, 16.09], [-8.07, 2.72, 16.09], [-9.41, 2.18, 16.86], [-9.41, 0.53, 16.86], [-9.41, 0.0, 18.43], [-9.4, 2.71, 18.43], [-10.76, 2.17, 19.17], [-10.74, 0.53, 19.19], [-8.04, 0.01, 20.85], [-8.06, 2.72, 20.83], [-9.42, 2.07, 21.28], [-9.41, 0.56, 21.58], [-5.38, 4.23, 7.05], [-5.38, 2.74, 6.83], [-6.72, 2.2, 7.46], [-6.72, 0.54, 7.53], [-6.72, 4.35, 9.15], [-6.72, 2.72, 9.12], [-5.38, 2.19, 9.87], [-5.38, 0.54, 9.88], [-5.38, 4.37, 11.43], [-5.38, 2.72, 11.43], [-6.72, 2.18, 12.21], [-6.72, 0.53, 12.21], [-6.72, 4.37, 13.76], [-6.72, 2.72, 13.76], [-5.38, 2.18, 14.54], [-5.38, 0.53, 14.54], [-5.38, 4.37, 16.09], [-5.38, 2.72, 16.09], [-6.72, 2.18, 16.86], [-6.72, 0.53, 16.86], [-6.72, 0.01, 18.43], [-6.73, 2.72, 18.42], [-8.06, 2.17, 19.18], [-8.07, 0.53, 19.21], [-5.39, 0.0, 20.81], [-5.36, 2.71, 20.73], [-6.68, 2.08, 21.44], [-6.71, 0.55, 21.45], [-2.69, 4.23, 7.05], [-2.69, 2.74, 6.83], [-4.03, 2.2, 7.46], [-4.04, 0.54, 7.53], [-4.03, 4.35, 9.15], [-4.03, 2.72, 9.12], [-2.69, 2.19, 9.87], [-2.69, 0.54, 9.88], [-2.69, 4.37, 11.43], [-2.69, 2.72, 11.43], [-4.03, 2.18, 12.21], [-4.03, 0.53, 12.21], [-4.03, 4.37, 13.76], [-4.03, 2.72, 13.76], [-2.69, 2.18, 14.54], [-2.69, 0.53, 14.54], [-2.69, 4.37, 16.09], [-2.69, 2.72, 16.09], [-4.03, 2.18, 16.86], [-4.03, 0.53, 16.86], [-4.03, 0.0, 18.42], [-4.03, 2.71, 18.42], [-5.38, 2.17, 19.16], [-5.37, 0.53, 19.19], [-2.66, 0.01, 20.81], [-2.69, 2.72, 20.79], [-4.03, 2.08, 21.29], [-4.0, 0.55, 21.51], [-0.0, 4.23, 7.05], [-0.0, 2.74, 6.83], [-1.35, 2.2, 7.46], [-1.35, 0.54, 7.53], [-1.34, 4.35, 9.15], [-1.35, 2.72, 9.12], [-0.0, 2.19, 9.87], [0.0, 0.54, 9.88], [0.0, 4.37, 11.43], [0.0, 2.72, 11.43], [-1.34, 2.18, 12.21], [-1.34, 0.53, 12.21], [-1.34, 4.37, 13.76], [-1.34, 2.72, 13.76], [0.0, 2.18, 14.54], [0.0, 0.53, 14.54], [0.0, 4.37, 16.09], [0.0, 2.72, 16.09], [-1.34, 2.18, 16.86], [-1.34, 0.53, 16.86], [-1.34, 0.01, 18.42], [-1.35, 2.72, 18.41], [-2.69, 2.17, 19.15], [-2.69, 0.53, 19.19], [-0.0, 0.0, 20.81], [-0.02, 2.71, 20.72], [-1.32, 2.05, 21.28], [-1.35, 0.56, 21.48], [-16.13, 4.23, 7.05], [-16.13, 2.74, 6.83], [-17.48, 2.2, 7.46], [-17.48, 0.54, 7.53], [-17.48, 4.35, 9.15], [-17.48, 2.72, 9.12], [-16.13, 2.19, 9.87], [-16.13, 0.54, 9.88], [-16.13, 4.37, 11.43], [-16.13, 2.72, 11.43], [-17.48, 2.18, 12.21], [-17.48, 0.53, 12.21], [-17.48, 4.37, 13.76], [-17.48, 2.72, 13.76], [-16.13, 2.18, 14.54], [-16.13, 0.53, 14.54], [-16.13, 4.37, 16.09], [-16.13, 2.72, 16.09], [-17.48, 2.18, 16.86], [-17.48, 0.53, 16.86], [-17.48, 0.01, 18.43], [-17.48, 2.72, 18.41], [-18.82, 2.17, 19.16], [-0.01, 0.53, 19.16], [-16.16, 0.0, 20.79], [-16.14, 2.71, 20.77], [-17.52, 2.08, 21.4], [-17.48, 0.55, 21.4], [-13.24, 2.62, 43.61], [-14.44, 0.44, 44.49], [-15.85, 0.44, 42.01], [-11.32, 2.63, 41.83], [-12.8, 2.63, 39.64], [-14.28, 0.45, 39.65], [-15.93, 0.44, 37.39], [-11.37, 2.63, 37.39], [-12.8, 2.63, 35.14], [-14.28, 0.45, 35.14], [-15.93, 0.44, 32.89], [-11.37, 2.63, 32.89], [-12.8, 2.63, 30.64], [-14.28, 0.45, 30.64], [-15.93, 0.45, 28.34], [-11.29, 2.63, 28.49], [-12.67, 2.62, 26.28], [-14.13, 0.44, 26.18], [-15.91, 0.5, 24.05], [-11.53, 2.66, 23.93], [-6.97, 2.62, 43.61], [-8.16, 0.44, 44.49], [-9.57, 0.44, 42.01], [-5.05, 2.63, 41.83], [-6.53, 2.63, 39.64], [-8.01, 0.45, 39.65], [-9.66, 0.44, 37.39], [-5.1, 2.63, 37.39], [-6.53, 2.63, 35.14], [-8.01, 0.45, 35.14], [-9.66, 0.44, 32.89], [-5.1, 2.63, 32.89], [-6.53, 2.63, 30.64], [-8.01, 0.45, 30.64], [-9.62, 0.45, 28.37], [-5.02, 2.63, 28.45], [-6.54, 2.62, 26.33], [-8.02, 0.44, 26.11], [-9.85, 0.47, 23.96], [-5.56, 2.63, 23.91], [-0.7, 2.62, 43.61], [-1.89, 0.44, 44.49], [-3.3, 0.44, 42.01], [-17.59, 2.63, 41.83], [-0.25, 2.63, 39.64], [-1.74, 0.45, 39.65], [-3.38, 0.44, 37.39], [-17.64, 2.63, 37.39], [-0.25, 2.63, 35.14], [-1.74, 0.45, 35.14], [-3.38, 0.44, 32.89], [-17.64, 2.63, 32.89], [-0.25, 2.63, 30.64], [-1.74, 0.45, 30.64], [-3.29, 0.45, 28.28], [-17.67, 2.63, 28.37], [-0.22, 2.62, 26.09], [-1.75, 0.43, 25.88], [-3.88, 0.44, 23.96], [-17.57, 2.69, 23.91]], "largest_force_eV_per_A": 0.075}, "notes_on_the_results": {"warnings": ["r²SCAN inverts InGaSb₂'s bands, at least with spin–orbit coupling, so its shifts are those of its p and s levels at Γ, which were told apart once beforehand. Its edges are less sure for that."]}, "run_times": ["structure search with the learned potential PET-MAD and D3 (256 atoms): 1,034 s on 16 vCPUs (AMD EPYC).", "r²SCAN+rVV10 potentials and edges of a bulk crystal in our DFT code, 2 runs (4 atoms): 3 to 4 s each on 16 vCPUs (AMD EPYC).", "HSE06 band edges of a bulk crystal in our DFT code, 2 runs (4 atoms): 4 to 6 s each on 16 vCPUs (AMD EPYC).", "r²SCAN+rVV10 relaxation of a slab in our DFT code, 5 runs (60 to 256 atoms): 54 to 1,543 s each on 16 vCPUs (AMD EPYC, Intel Xeon).", "r²SCAN+rVV10 single point of a slab in our DFT code, 5 runs (60 to 256 atoms): 48 to 450 s each on 16 vCPUs (AMD EPYC)."]}